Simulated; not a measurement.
{"series": "Adsorption of the hydrides of Si, P, S and Cl on Cu(100), with half a layer of Cl in fourfold hollows (c(2×2))", "what_changes": "the element", "about": "These values are gathered from the members' own records, and the series may have further members that aren't given here. A pair of members is compared in the methods that have both. The methods disagree on it if two put it in opposite orders, each by more than any stated margin, and it's otherwise too close to tell if one is within that margin. Signs are counted likewise. A percentage is null where the mean size is within the margin. Agreement between methods doesn't show that they're right.", "quantities": [{"quantity": "adsorption energy, in eV", "methods_and_checks": ["Plane-wave PAW DFT, with one adsorbate in a periodic slab's cell. A learned potential proposed the poses, r²SCAN+rVV10 relaxed the best, and the other functionals took its lowest structure, which they relaxed again on metals and left as it was elsewhere, so another form may be lower in them. Each value is for the lowest structure found in which the adsorbate stays whole, counted from the clean slab and the free adsorbate, and is negative for binding. A member that reacted in every start, or in effect in its lowest structure, is missing. Reactions weren't searched for and no barrier was calculated, so a member with no remark on a lower product may be only metastable too. Members can also differ in their cell, as each one's coverage shows, and unlike surfaces in their slab's thickness and in how fully they're ended."], "members": [{"member": "SiH4", "note": "1.0 per nm²; no bond to the surface; its class is unchecked against measurements", "r²SCAN+rVV10": -0.17, "rev-vdW-DF2": -0.16, "vdW-DF2": -0.18}, {"member": "PH3", "note": "1.0 per nm²; no bond to the surface; its class is unchecked against measurements", "r²SCAN+rVV10": -0.17, "rev-vdW-DF2": -0.17, "vdW-DF2": -0.19}, {"member": "H2S", "note": "1.0 per nm²; no bond to the surface; its class is unchecked against measurements", "r²SCAN+rVV10": -0.17, "rev-vdW-DF2": -0.15, "vdW-DF2": -0.18}, {"member": "HCl", "note": "1.0 per nm²; hydrogen-bonded; its class is unchecked against measurements", "r²SCAN+rVV10": -0.17, "rev-vdW-DF2": -0.15, "vdW-DF2": -0.18}], "agreement": {"margin": 0.05, "all methods": {"on_each_member's_sign": {"agree": 4, "disagree": 0}, "on_each_pair's_order": {"agree": 0, "disagree": 0, "too_close_to_tell": 6}}, "rev-vdW-DF2 against r²SCAN+rVV10": {"on_each_member's_sign": {"agree": 4, "disagree": 0}, "on_each_pair's_order": {"agree": 0, "disagree": 0, "too_close_to_tell": 6}, "mean_difference": 0.0125, "mean_absolute_difference_as_percent_of_the_mean_size": 7.4, "mean_absolute_difference_in_changes_between_members_as_percent_of_their_mean_size": null}, "vdW-DF2 against r²SCAN+rVV10": {"on_each_member's_sign": {"agree": 4, "disagree": 0}, "on_each_pair's_order": {"agree": 0, "disagree": 0, "too_close_to_tell": 6}, "mean_difference": -0.0125, "mean_absolute_difference_as_percent_of_the_mean_size": 7.4, "mean_absolute_difference_in_changes_between_members_as_percent_of_their_mean_size": null}}}]}